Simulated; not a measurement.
{"material": "Pmc2₁ InGaN₂(010) [wurtzite (10-10)] on C2/c Nb₂O₅(100)", "family": "junctions of semiconductors and insulators", "design": {"substrate": "Nb2O5", "film": "InGaN2", "fit": 1}, "method": "One abrupt interface between two stoichiometric slabs in vacuum, at 0 K, with the film strained to the substrate. Indices are on the axes of each space group's standard setting. Each crystal was relaxed beforehand in r²SCAN+rVV10 in VASP. The learned potential PET-MAD ranked its faces and endings, and with D3 chose the arrangement, and but for magnetic metals and some other magnets set the film's thinning and inner displacements and each slab's far face, which DFT holds as they are. r²SCAN+rVV10 in our DFT code (PAW, 480 eV, dipole correction) relaxed up to 6 Å on each side of the interface, and the same atoms of each slab alone, for up to three pairs of endings. The values are those of the pair with the highest work of separation less the cost of its two cuts, which is the potential's less what the bare slabs gain in DFT. Band edges are those of the unstrained bulk crystals in HSE06, plus any spin–orbit shift from r²SCAN in VASP, lined up by the atoms' potentials in each slab's middle, and followed to the interface along any field there.", "check_against_measurements": {"summary": "The valence offsets were compared with published measurements on 103 pairs, whatever face was measured, and the conduction offsets on 40, many of them derived from measured gaps. They were 0.91 and 0.93 eV off (root mean square). Half of the valence offsets were within 0.38 eV, but 19 missed by over 1 eV, and the worst by 3.9 eV. Sorted afterwards, those with a face that is said to be made neutral by a partly filled plane, or with a warning of a field, did no better than predicting no change, and those with a gap of over 6 eV were about 1.2 eV off. The work and the dipole are unchecked. About a fifth of the library was added after this comparison: most of its magnets, ordered alloys and semimetals, every crystal of over 24 atoms, and those with Pr, Nd or a noble gas.", "properties": {"valence offset": {"bar": "missed, with a mean error in a change of 0.92 eV, against a bar of 0.35 and 1.76 for predicting no change", "least_change_taken_as_resolved": "0.95 eV"}, "conduction offset": {"bar": "missed, with a mean error in a change of 0.70 eV, against a bar of 0.35 and 1.42 for predicting no change", "least_change_taken_as_resolved": "0.95 eV"}}}, "known_limit": "Our DFT code often warns that a k-mesh, which is shifted off Γ, lacks the crystal's symmetry. For 107 bulk crystals with that warning, the HSE06 gaps were within 0.1 eV of VASP's. Its effect on the slabs is untested.", "warnings": ["Under this face, InGaN₂'s ordered cell has planes with unlike shares of In and Ga, where a random alloy's are alike. So its bare levels and the values belong to this ordering and ending, and needn't be the alloy's.", "InGaN₂ is a small ordered cell, which stands for a crystal whose mixed atoms are usually disordered. Its gap and band edges may differ from a random one's by a few tenths of an eV.", "Nothing tests how far the two crystals would react in time, or whether this interface could be grown. Other faces, endings or oxygen contents can give very different values."], "substrate": {"formula": "Nb2O5", "space_group": "C2/c", "lattice_lengths_A": [12.77, 4.868, 5.545], "face": "(100)", "cells_in_the_ending": 1, "outer_planes_before_relaxing": "O₂, Nb₂ at 0.8 Å, O₂ at 1.2 Å, O₂ at 2.5 Å", "on_the_relaxed_bare_face": "each element's outermost atom lies at a depth of 0.0 Å for O and 0.8 Å for Nb", "hse06_gap_eV": 4.11, "r2scan_rvv10_gap_without_spin_orbit_coupling_eV": 3.09, "spin_orbit_coupling_included": true, "bare_ionisation_energy_eV": 8.83, "bare_electron_affinity_eV": 4.72}, "film": {"formula": "InGaN2", "space_group": "Pmc2_1", "lattice_lengths_A": [3.341, 5.848, 5.45], "face": "(010)", "cells_in_the_ending": 1, "outer_planes_before_relaxing": "InN, GaN at 1.0 Å, GaN at 2.8 Å", "on_the_relaxed_bare_face": "each element's outermost atom lies at a depth of 0.0 Å for N, 0.2 Å for In and 0.9 Å for Ga", "note": "The lattice lengths are the unstrained crystal's, and the bare levels the strained film's.", "hse06_gap_eV": 1.59, "r2scan_rvv10_gap_without_spin_orbit_coupling_eV": 0.82, "spin_orbit_coupling_included": true, "bare_ionisation_energy_eV": 5.9, "bare_electron_affinity_eV": 4.31}, "fit": "3 cells of InGaN₂(010) on 2 of Nb₂O₅(100), with [001] along [001], in 54.0 Å² and 180 atoms; the film is strained by +1.7% and −2.9% in the plane and +0.6% along its normal", "values": {"valence_offset_eV": 1.75, "conduction_offset_eV": -0.76, "work_of_separation_J_per_m2": 1.37, "shortest_distance_across_A": 2.08, "interface_dipole_eV": -1.18, "alignment": "straddling (type I), with the lower conduction edge in InGaN₂ and the higher valence edge in InGaN₂"}, "standard_errors": {"work_of_separation_J_per_m2": 0.02, "valence_offset_eV": 0.09, "conduction_offset_eV": 0.09, "interface_dipole_eV": 0.45, "shortest_distance_across_A": 0.07}, "definitions": {"valence_offset_eV": "The film's valence edge less the substrate's.", "conduction_offset_eV": "The film's conduction edge less the substrate's.", "work_of_separation_J_per_m2": "The energy to part the interface into two relaxed slabs, with the film still strained.", "shortest_distance_across_A": "The shortest distance between an atom of the substrate and one of the film.", "interface_dipole_eV": "How far joining raises the film's levels against the substrate's, from where a common vacuum level puts them.", "standard_errors": "Rough allowances for tied endings, a field in a slab, charge in r²SCAN's bands or a semimetal's gap on the k-mesh. They aren't statistical, and leave out the method's own error."}, "search": ["the learned potential PET-MAD, with D3's dispersion, relaxed 32 placings of 2 pairs of endings, and has a work of separation of 1.20 J/m² for this one", "Nb₂O₅ ends, before relaxing and in one cell of its face, in O₂, Nb₂ at 0.8 Å, O₂ at 1.2 Å, O₂ at 2.5 Å", "InGaN₂ ends, before relaxing and in one cell of its face, in InN, GaN at 1.0 Å, GaN at 2.8 Å", "InGaN₂'s indices are on its ordered cell's axes, and its (010) is the (10-10) face of its parent wurtzite"], "other_endings": ["in the same DFT with InGaN₂ ending in GaN, InN at 1.0 Å, which ranks 0.05 J/m² behind: valence offset +1.93 eV, conduction offset −0.58 eV, dipole −0.27 eV and work of separation 1.33 J/m², with a bare ionisation energy of 6.63 eV for InGaN₂ and Ga–O nearest across (its joined cell's furthest atom, of O, moved 1.19 Å)", "another pair of endings ties with the first, in this ranking or in the potential's alone, so its values could have come first"], "bonding": "shortest distance across 2.08 Å (N–Nb, the film's atom first); contacts within 1.17 times their covalent radii and 0.7 Å of both atoms' shortest: N–Nb 3.7 per nm² at 2.08–2.14 Å, In–O 9.3 per nm² at 2.20–2.43 Å, In–Nb 1.9 per nm² at 3.07 Å", "structure": {"cell_A": [[0.0, 5.545, 0.0], [-9.736, 0.0, 0.0], [0.0, 0.0, 53.76]], "symbols": "O O Nb Nb O O O O O O Nb Nb O O O O Nb Nb O O O O O O Nb Nb O O O O Nb Nb O O O O O O Nb Nb O O O O Nb Nb O O O O O O Nb Nb O O O O Nb Nb O O O O O O Nb Nb O O O O Nb Nb O O O O O O Nb Nb O O In N Ga N N Ga N In In N Ga N N Ga N In In N Ga N N Ga N In In N Ga N N Ga N In In N Ga N N Ga N In In N Ga N N Ga N In In N Ga N N Ga N In In N Ga N N Ga N In In N Ga N N Ga N In In N Ga N N Ga N In In N Ga N N Ga N In In N Ga N N Ga N In", "substrate_atoms": 84, "positions_from_the_learned_potential_A": [[-4.73, 5.12, 6.57], [-0.14, 2.35, 6.57], [-3.79, 3.54, 7.37], [-1.09, 0.77, 7.37], [-2.54, 2.12, 7.35], [-2.33, 4.9, 7.35], [-0.51, 0.87, 9.16], [-4.36, 3.64, 9.16], [-2.15, 2.78, 10.49], [-2.72, 0.01, 10.49], [-1.18, 1.32, 10.9], [-3.68, 4.09, 10.9], [-0.35, 4.97, 11.7], [-4.52, 2.2, 11.7], [-2.08, 1.14, 12.79], [-2.79, 3.91, 12.79], [-1.26, 4.81, 13.61], [-3.61, 2.03, 13.61], [-0.28, 3.34, 13.99], [-4.59, 0.57, 13.99], [-2.92, 2.5, 15.33], [-1.95, 5.27, 15.33], [-4.59, 4.43, 16.67], [-0.28, 1.66, 16.67], [-3.61, 2.97, 17.05], [-1.26, 0.19, 17.05], [-2.79, 1.09, 17.87], [-2.08, 3.86, 17.87], [-4.53, 2.81, 18.97], [-0.37, 0.02, 18.98], [-3.68, 0.88, 19.64], [-1.19, 3.69, 19.88], [-2.76, 4.98, 20.17], [-2.19, 2.22, 20.26], [-0.68, 4.25, 21.63], [-4.58, 1.33, 21.28], [-2.32, 0.73, 23.52], [-2.88, 3.4, 22.89], [-1.3, 4.25, 23.52], [-3.79, 1.7, 22.9], [-0.34, 2.73, 23.9], [-4.65, 0.01, 23.69], [-9.59, 5.12, 6.57], [-5.01, 2.35, 6.57], [-8.66, 3.54, 7.37], [-5.95, 0.77, 7.37], [-7.41, 2.12, 7.35], [-7.2, 4.9, 7.35], [-5.38, 0.87, 9.16], [-9.22, 3.64, 9.16], [-7.02, 2.78, 10.49], [-7.58, 0.01, 10.49], [-6.05, 1.32, 10.9], [-8.55, 4.09, 10.9], [-5.22, 4.97, 11.7], [-9.38, 2.2, 11.7], [-6.95, 1.14, 12.79], [-7.65, 3.91, 12.79], [-6.13, 4.81, 13.61], [-8.48, 2.03, 13.61], [-5.14, 3.34, 13.99], [-9.46, 0.57, 13.99], [-7.79, 2.5, 15.33], [-6.82, 5.27, 15.33], [-9.46, 4.43, 16.67], [-5.14, 1.66, 16.67], [-8.48, 2.97, 17.05], [-6.13, 0.19, 17.05], [-7.65, 1.09, 17.87], [-6.95, 3.86, 17.87], [-9.42, 2.81, 18.99], [-5.25, 5.53, 18.96], [-8.52, 0.89, 19.67], [-6.03, 3.68, 19.91], [-7.58, 5.0, 20.2], [-7.06, 2.23, 20.17], [-5.53, 4.0, 21.71], [-9.27, 1.4, 21.41], [-7.24, 0.3, 23.58], [-7.57, 3.04, 23.32], [-6.03, 4.25, 23.64], [-8.66, 1.53, 23.12], [-5.1, 2.42, 24.05], [-0.0, 0.18, 24.08], [-2.22, 3.36, 46.93], [-2.22, 1.34, 47.19], [-3.84, 0.81, 46.33], [-3.85, 4.41, 46.1], [-3.85, 1.65, 44.48], [-3.85, 3.58, 44.29], [-2.22, 4.2, 43.41], [-2.22, 0.84, 43.38], [-2.22, 3.59, 41.34], [-2.22, 1.42, 41.29], [-3.85, 0.82, 40.35], [-3.85, 4.41, 40.24], [-3.85, 1.64, 38.58], [-3.85, 3.6, 38.47], [-2.22, 4.19, 37.53], [-2.22, 0.82, 37.48], [-2.22, 3.59, 35.46], [-2.22, 1.42, 35.4], [-3.85, 0.82, 34.46], [-3.85, 4.41, 34.35], [-3.85, 1.64, 32.7], [-3.85, 3.6, 32.59], [-2.22, 4.19, 31.65], [-2.22, 0.82, 31.59], [-2.27, 3.6, 29.56], [-2.27, 1.43, 29.54], [-3.84, 0.84, 28.53], [-3.84, 4.44, 28.35], [-3.82, 1.7, 26.74], [-3.84, 3.66, 26.51], [-2.14, 4.19, 25.6], [-2.17, 0.8, 25.73], [-5.47, 3.36, 46.93], [-5.47, 1.34, 47.19], [-7.09, 0.81, 46.33], [-7.09, 4.41, 46.1], [-7.09, 1.65, 44.48], [-7.09, 3.58, 44.29], [-5.47, 4.2, 43.41], [-5.47, 0.84, 43.38], [-5.47, 3.59, 41.34], [-5.47, 1.42, 41.29], [-7.09, 0.82, 40.35], [-7.09, 4.41, 40.24], [-7.09, 1.64, 38.58], [-7.09, 3.6, 38.47], [-5.47, 4.19, 37.53], [-5.47, 0.82, 37.48], [-5.47, 3.59, 35.46], [-5.47, 1.42, 35.4], [-7.09, 0.82, 34.46], [-7.09, 4.41, 34.35], [-7.09, 1.64, 32.7], [-7.09, 3.6, 32.59], [-5.47, 4.19, 31.65], [-5.47, 0.82, 31.59], [-5.41, 3.6, 29.57], [-5.43, 1.43, 29.52], [-7.05, 0.81, 28.64], [-7.05, 4.42, 28.56], [-7.07, 1.63, 26.86], [-7.09, 3.57, 26.79], [-5.61, 4.27, 25.74], [-5.48, 0.92, 25.68], [-8.71, 3.36, 46.93], [-8.71, 1.34, 47.19], [-0.6, 0.81, 46.33], [-0.6, 4.41, 46.1], [-0.6, 1.65, 44.48], [-0.6, 3.58, 44.29], [-8.71, 4.2, 43.41], [-8.71, 0.84, 43.38], [-8.71, 3.59, 41.34], [-8.71, 1.42, 41.29], [-0.6, 0.82, 40.35], [-0.6, 4.41, 40.24], [-0.6, 1.64, 38.58], [-0.6, 3.6, 38.47], [-8.71, 4.19, 37.53], [-8.71, 0.82, 37.48], [-8.71, 3.59, 35.46], [-8.71, 1.42, 35.4], [-0.6, 0.82, 34.46], [-0.6, 4.41, 34.35], [-0.6, 1.64, 32.7], [-0.6, 3.6, 32.59], [-8.71, 4.19, 31.65], [-8.71, 0.82, 31.59], [-8.73, 3.6, 29.57], [-8.71, 1.41, 29.53], [-0.64, 0.81, 28.66], [-0.65, 4.42, 28.52], [-0.65, 1.63, 26.9], [-0.62, 3.56, 26.73], [-8.7, 4.1, 26.08], [-8.74, 0.59, 26.08]], "relaxed_positions_A": [[-4.73, 5.12, 6.57], [-0.14, 2.35, 6.57], [-3.79, 3.54, 7.37], [-1.09, 0.77, 7.37], [-2.54, 2.12, 7.35], [-2.33, 4.9, 7.35], [-0.51, 0.87, 9.16], [-4.36, 3.64, 9.16], [-2.15, 2.78, 10.49], [-2.72, 0.01, 10.49], [-1.18, 1.32, 10.9], [-3.68, 4.09, 10.9], [-0.35, 4.97, 11.7], [-4.52, 2.2, 11.7], [-2.08, 1.14, 12.79], [-2.79, 3.91, 12.79], [-1.26, 4.81, 13.61], [-3.61, 2.03, 13.61], [-0.28, 3.34, 13.99], [-4.59, 0.57, 13.99], [-2.92, 2.5, 15.33], [-1.95, 5.27, 15.33], [-4.59, 4.43, 16.67], [-0.28, 1.66, 16.67], [-3.61, 2.97, 17.05], [-1.26, 0.19, 17.05], [-2.79, 1.09, 17.87], [-2.08, 3.86, 17.87], [-4.52, 2.82, 18.95], [-0.36, 0.02, 18.97], [-3.68, 0.9, 19.64], [-1.18, 3.7, 19.89], [-2.76, 4.99, 20.17], [-2.19, 2.22, 20.28], [-0.66, 4.22, 21.6], [-4.6, 1.42, 21.24], [-2.41, 0.85, 23.51], [-2.9, 3.55, 22.87], [-1.29, 4.38, 23.56], [-3.81, 1.89, 22.84], [-0.36, 2.78, 23.93], [-4.77, 0.16, 23.54], [-9.59, 5.12, 6.57], [-5.01, 2.35, 6.57], [-8.66, 3.54, 7.37], [-5.95, 0.77, 7.37], [-7.41, 2.12, 7.35], [-7.2, 4.9, 7.35], [-5.38, 0.87, 9.16], [-9.22, 3.64, 9.16], [-7.02, 2.78, 10.49], [-7.58, 0.01, 10.49], [-6.05, 1.32, 10.9], [-8.55, 4.09, 10.9], [-5.22, 4.97, 11.7], [-9.38, 2.2, 11.7], [-6.95, 1.14, 12.79], [-7.65, 3.91, 12.79], [-6.13, 4.81, 13.61], [-8.48, 2.03, 13.61], [-5.14, 3.34, 13.99], [-9.46, 0.57, 13.99], [-7.79, 2.5, 15.33], [-6.82, 5.27, 15.33], [-9.46, 4.43, 16.67], [-5.14, 1.66, 16.67], [-8.48, 2.97, 17.05], [-6.13, 0.19, 17.05], [-7.65, 1.09, 17.87], [-6.95, 3.86, 17.87], [-9.42, 2.81, 18.98], [-5.24, 5.53, 18.96], [-8.53, 0.91, 19.69], [-6.0, 3.7, 19.93], [-7.57, 5.01, 20.19], [-7.06, 2.24, 20.17], [-5.51, 4.02, 21.7], [-9.26, 1.41, 21.42], [-7.29, 0.61, 23.89], [-7.61, 3.31, 23.08], [-6.05, 4.4, 23.72], [-8.65, 1.78, 23.11], [-5.14, 2.57, 24.02], [-0.04, 0.22, 23.96], [-2.07, 3.48, 46.91], [-2.07, 1.46, 47.17], [-3.69, 0.92, 46.3], [-3.69, 4.52, 46.08], [-3.69, 1.76, 44.46], [-3.69, 3.7, 44.26], [-2.07, 4.32, 43.38], [-2.07, 0.95, 43.35], [-2.07, 3.71, 41.32], [-2.07, 1.53, 41.26], [-3.69, 0.94, 40.32], [-3.69, 4.53, 40.21], [-3.69, 1.76, 38.56], [-3.69, 3.71, 38.45], [-2.07, 4.3, 37.51], [-2.07, 0.94, 37.45], [-2.07, 3.71, 35.43], [-2.07, 1.53, 35.38], [-3.69, 0.94, 34.44], [-3.69, 4.53, 34.33], [-3.69, 1.76, 32.67], [-3.69, 3.71, 32.56], [-2.07, 4.3, 31.62], [-2.07, 0.94, 31.57], [-2.11, 3.72, 29.53], [-2.1, 1.54, 29.49], [-3.69, 0.96, 28.5], [-3.69, 4.56, 28.32], [-3.68, 1.83, 26.71], [-3.71, 3.8, 26.51], [-2.02, 4.32, 25.57], [-2.02, 0.97, 25.67], [-5.31, 3.48, 46.91], [-5.31, 1.46, 47.17], [-6.93, 0.92, 46.3], [-6.94, 4.52, 46.08], [-6.94, 1.76, 44.46], [-6.94, 3.7, 44.26], [-5.31, 4.32, 43.38], [-5.31, 0.95, 43.35], [-5.31, 3.71, 41.32], [-5.31, 1.53, 41.26], [-6.94, 0.94, 40.32], [-6.94, 4.53, 40.21], [-6.94, 1.76, 38.56], [-6.94, 3.71, 38.45], [-5.31, 4.3, 37.51], [-5.31, 0.94, 37.45], [-5.31, 3.71, 35.43], [-5.31, 1.53, 35.38], [-6.94, 0.94, 34.44], [-6.94, 4.53, 34.33], [-6.94, 1.76, 32.67], [-6.94, 3.71, 32.56], [-5.31, 4.3, 31.62], [-5.31, 0.94, 31.57], [-5.26, 3.72, 29.55], [-5.27, 1.55, 29.5], [-6.91, 0.93, 28.63], [-6.91, 4.53, 28.56], [-6.94, 1.74, 26.88], [-6.97, 3.68, 26.81], [-5.48, 4.41, 25.73], [-5.37, 1.07, 25.68], [-8.56, 3.48, 46.91], [-8.56, 1.46, 47.17], [-0.44, 0.92, 46.3], [-0.45, 4.52, 46.08], [-0.45, 1.76, 44.46], [-0.45, 3.7, 44.26], [-8.56, 4.32, 43.38], [-8.56, 0.95, 43.35], [-8.56, 3.71, 41.32], [-8.56, 1.53, 41.26], [-0.45, 0.94, 40.32], [-0.45, 4.53, 40.21], [-0.45, 1.76, 38.56], [-0.45, 3.71, 38.45], [-8.56, 4.3, 37.51], [-8.56, 0.94, 37.45], [-8.56, 3.71, 35.43], [-8.56, 1.53, 35.38], [-0.45, 0.94, 34.44], [-0.45, 4.53, 34.33], [-0.45, 1.76, 32.67], [-0.45, 3.71, 32.56], [-8.56, 4.3, 31.62], [-8.56, 0.94, 31.57], [-8.58, 3.7, 29.56], [-8.57, 1.53, 29.5], [-0.48, 0.92, 28.6], [-0.48, 4.52, 28.46], [-0.46, 1.72, 26.83], [-0.42, 3.66, 26.67], [-8.52, 4.17, 25.92], [-8.54, 0.67, 25.97]], "largest_force_eV_per_A": 0.079}, "run_times": ["structure search with the learned potential PET-MAD and D3 (180 atoms): 481 s on 16 vCPUs (AMD EPYC).", "r²SCAN+rVV10 potentials and edges of a bulk crystal in our DFT code, 2 runs (8 to 14 atoms): 4 to 8 s each on 16 vCPUs (AMD EPYC, Intel Xeon).", "HSE06 band edges of a bulk crystal in our DFT code, 2 runs (8 to 14 atoms): 19 to 22 s each on 16 vCPUs (AMD EPYC, Intel Xeon).", "r²SCAN+rVV10 relaxation of a slab in our DFT code, 5 runs (84 to 180 atoms): 71 to 1,450 s each on 16 vCPUs (AMD EPYC, Intel Xeon).", "r²SCAN+rVV10 single point of a slab in our DFT code, 5 runs (84 to 180 atoms): 29 to 164 s each on 16 vCPUs (AMD EPYC, Intel Xeon)."]}